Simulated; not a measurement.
{"series": "Clusters of 2 atoms on chlorinated monoclinic HfO₂(-111), with 2.3 terminal Cl and 6.9 bridging Cl per nm²", "what_changes": "the metal", "about": "These values are gathered from the members' own records, and the series may have further members that aren't given here. A pair of members is compared in the methods that have both. The methods disagree on it if two put it in opposite orders, each by more than any stated margin, and it's otherwise too close to tell if one is within that margin. Signs are counted likewise. A percentage is null where the mean size is within the margin. Agreement between methods doesn't show that they're right.", "quantities": [{"quantity": "energy per atom over the bulk metal, in eV", "methods_and_checks": ["Slab DFT in our DFT code, on the lowest flat and heaped clusters that a search with learned potentials and DFT found. Each semilocal method relaxed those, and any hybrid's or VASP's values are single points. A positive binding is a gain. One that breaks or much stretches a bond of the slab counts as reacted, and is used only where no other was found, or where most clusters react. A cluster is heaped if an atom sits on top of others, or stands over 1.2 Å above one and clearly further from the slab, so an upright one counts. Any other is called flat, and can be tilted, puckered or even three-dimensional. Either may be a saddle. This method missed our own marks against measurements. In r²SCAN+rVV10, dimers' binding on metals had a median error of 47% (0.09 eV; always guessing the measured median gives 34%), too strong in 6 of 14, with the right sign in 10 of 11 changes over 0.1 eV. Lone atoms' binding, nearly all on metals, had a median error of 26% (0.53 eV; always guessing the measured median gives 15%), too strong in 21 of 26, with the right sign in 48 of 62 changes over 0.1 eV. Whether the flat cluster of six is the lower gave the observed wetting in 50 of 59 pairs, and wrongly said 'wets' in 9 and 'does not wet' in 0, while guessing that metals alone are wetted gets 50. No nitride, silica or passivated face was among these. The search can miss a form's lowest cluster, and the slab, its mesh or a sheet's cell can be too small. A search of twice the effort from another seed, on 25 random pairs whose surface mostly stays intact, ended over 0.1 eV lower for 8 of 129 structures and as much higher for 1 (by at most 1.2 eV, or 11% of that one's binding against free atoms). It found 6 forms that the first hadn't, and missed 3. With a denser mesh (and a metal one layer thicker) or a wider sheet, the binding per atom of 12 clusters of four against free atoms moved by at most 0.09 eV (2%). Heaped less flat moved by at most 0.11 eV (10% of its mean size), but for one case whose new search missed the lowest heap, by 2.0 eV."], "members": [{"member": "Co", "note": "The surface reacts, and a lower structure may well have been missed.", "r²SCAN+rVV10": 1.93, "PBEsol": 1.93, "rev-vdW-DF2": 1.92}, {"member": "Cu", "note": "The surface reacts, and a lower structure may well have been missed.", "r²SCAN+rVV10": 2.02, "PBEsol": 1.88, "rev-vdW-DF2": 1.78}, {"member": "Ir", "note": "The surface reacts, and a lower structure may well have been missed.", "r²SCAN+rVV10": 2.94, "PBEsol": 2.78, "rev-vdW-DF2": 2.76}, {"member": "Mo", "note": "The surface reacts, and a lower structure may well have been missed.", "r²SCAN+rVV10": 2.69, "PBEsol": 2.54, "rev-vdW-DF2": 2.5}, {"member": "Rh", "note": "The surface reacts, and a lower structure may well have been missed.", "r²SCAN+rVV10": 2.03, "PBEsol": 1.92, "rev-vdW-DF2": 2.01}, {"member": "Ru", "note": "The surface reacts, and a lower structure may well have been missed.", "r²SCAN+rVV10": 2.93, "PBEsol": 3.0, "rev-vdW-DF2": 2.95}, {"member": "W", "note": "The surface reacts, and a lower structure may well have been missed.", "r²SCAN+rVV10": 4.34, "PBEsol": 4.02, "rev-vdW-DF2": 4.06}], "agreement": {"margin": 0.04, "all methods": {"on_each_member's_sign": {"agree": 7, "disagree": 0}, "on_each_pair's_order": {"agree": 17, "disagree": 1, "too_close_to_tell": 3}}, "PBEsol against r²SCAN+rVV10": {"on_each_member's_sign": {"agree": 7, "disagree": 0}, "on_each_pair's_order": {"agree": 17, "disagree": 1, "too_close_to_tell": 3}, "mean_difference": -0.116, "mean_absolute_difference_as_percent_of_the_mean_size": 5.0, "mean_absolute_difference_in_changes_between_members_as_percent_of_their_mean_size": 15.3}, "rev-vdW-DF2 against r²SCAN+rVV10": {"on_each_member's_sign": {"agree": 7, "disagree": 0}, "on_each_pair's_order": {"agree": 18, "disagree": 1, "too_close_to_tell": 2}, "mean_difference": -0.129, "mean_absolute_difference_as_percent_of_the_mean_size": 5.0, "mean_absolute_difference_in_changes_between_members_as_percent_of_their_mean_size": 15.3}}}, {"quantity": "binding per atom, against lone adatoms, in eV", "methods_and_checks": ["Slab DFT in our DFT code, on the lowest flat and heaped clusters that a search with learned potentials and DFT found. Each semilocal method relaxed those, and any hybrid's or VASP's values are single points. A positive binding is a gain. One that breaks or much stretches a bond of the slab counts as reacted, and is used only where no other was found, or where most clusters react. A cluster is heaped if an atom sits on top of others, or stands over 1.2 Å above one and clearly further from the slab, so an upright one counts. Any other is called flat, and can be tilted, puckered or even three-dimensional. Either may be a saddle. This method missed our own marks against measurements. In r²SCAN+rVV10, dimers' binding on metals had a median error of 47% (0.09 eV; always guessing the measured median gives 34%), too strong in 6 of 14, with the right sign in 10 of 11 changes over 0.1 eV. Lone atoms' binding, nearly all on metals, had a median error of 26% (0.53 eV; always guessing the measured median gives 15%), too strong in 21 of 26, with the right sign in 48 of 62 changes over 0.1 eV. Whether the flat cluster of six is the lower gave the observed wetting in 50 of 59 pairs, and wrongly said 'wets' in 9 and 'does not wet' in 0, while guessing that metals alone are wetted gets 50. No nitride, silica or passivated face was among these. The search can miss a form's lowest cluster, and the slab, its mesh or a sheet's cell can be too small. A search of twice the effort from another seed, on 25 random pairs whose surface mostly stays intact, ended over 0.1 eV lower for 8 of 129 structures and as much higher for 1 (by at most 1.2 eV, or 11% of that one's binding against free atoms). It found 6 forms that the first hadn't, and missed 3. With a denser mesh (and a metal one layer thicker) or a wider sheet, the binding per atom of 12 clusters of four against free atoms moved by at most 0.09 eV (2%). Heaped less flat moved by at most 0.11 eV (10% of its mean size), but for one case whose new search missed the lowest heap, by 2.0 eV."], "members": [{"member": "Mo", "note": "The surface reacts, and a lower structure may well have been missed.", "r²SCAN+rVV10": 1.28, "PBEsol": 1.26, "rev-vdW-DF2": 1.25, "HSE06+D3(BJ)": 1.1}, {"member": "W", "note": "The surface reacts, and a lower structure may well have been missed.", "r²SCAN+rVV10": 0.54, "PBEsol": 0.55, "rev-vdW-DF2": 0.52, "HSE06+D3(BJ)": 0.52}], "agreement": {"margin": 0.04, "all methods": {"on_each_member's_sign": {"agree": 2, "disagree": 0}, "on_each_pair's_order": {"agree": 1, "disagree": 0}}, "PBEsol against r²SCAN+rVV10": {"on_each_member's_sign": {"agree": 2, "disagree": 0}, "on_each_pair's_order": {"agree": 1, "disagree": 0}, "mean_difference": -0.005, "mean_absolute_difference_as_percent_of_the_mean_size": 1.6, "mean_absolute_difference_in_changes_between_members_as_percent_of_their_mean_size": 4.1}, "rev-vdW-DF2 against r²SCAN+rVV10": {"on_each_member's_sign": {"agree": 2, "disagree": 0}, "on_each_pair's_order": {"agree": 1, "disagree": 0}, "mean_difference": -0.025, "mean_absolute_difference_as_percent_of_the_mean_size": 2.7, "mean_absolute_difference_in_changes_between_members_as_percent_of_their_mean_size": 1.4}, "HSE06+D3(BJ) against r²SCAN+rVV10": {"on_each_member's_sign": {"agree": 2, "disagree": 0}, "on_each_pair's_order": {"agree": 1, "disagree": 0}, "mean_difference": -0.1, "mean_absolute_difference_as_percent_of_the_mean_size": 11.0, "mean_absolute_difference_in_changes_between_members_as_percent_of_their_mean_size": 21.6}}}]}